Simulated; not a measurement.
{"series": "Paramagnetic Ca on a cation's site, where that cation's formal charge and the defect's charge add to +4, with S = 1", "what_changes": "the host or the site, and with them perhaps the atom that holds the spin", "about": "These values are gathered from the members' own records, and the series may have further members that aren't given here. A pair of members is compared in the methods that have both. The methods disagree on it if two put it in opposite orders, each by more than any stated margin, and it's otherwise too close to tell if one is within that margin. Signs are counted likewise. A percentage is null where the mean size is within the margin. Agreement between methods doesn't show that they're right.", "quantities": [{"quantity": "the isotropic hyperfine coupling of ⁴³Ca, in MHz", "methods_and_checks": ["These are calculated by DFT in VASP, in HSE06, a dielectric-dependent PBE0, r²SCAN and PBEsol, all at HSE06's static structure, with no spin–orbit coupling. Even in the hybrids, a small isotropic part can be off by tens of per cent or more for that reason, as each record's tests on radicals show. Each cell has one k-point. For the same spin density a coupling goes as 1/S. Against measured couplings, HSE06's median error in size was 7% for nuclei other than transition-metal guests' own, which passed our check, and 39% for those, which missed it: d³ and d⁵ ions were too small, and the d⁷ and d⁸ ions of Co, Ni and Cu too large."], "members": [{"member": "Ca_Al(+1) in wurtzite AlN", "note": "In PBEsol this coupling differs between the one k-point and a mesh by 40% of the larger.", "HSE06": -21.3, "DD-PBE0": -20.8, "r²SCAN": -10.1, "PBEsol": 5.32}, {"member": "Ca_Al(+1) in α-Al₂O₃", "HSE06": -11.6, "DD-PBE0": -12.4, "r²SCAN": -9.55, "PBEsol": -5.6}, {"member": "Ca_Ga(+1) in wurtzite GaN", "HSE06": -16.0, "DD-PBE0": -8.07, "r²SCAN": -1.01, "PBEsol": 4.2}, {"member": "Ca_Ga(+1) in β-Ga₂O₃", "note": "on site 2 of Ga's 2 kinds (6 O at a mean 2.00 Å in the crystal)", "HSE06": 1.63, "DD-PBE0": 1.62, "r²SCAN": 1.99, "PBEsol": 1.52}, {"member": "Ca_In(+1) in bixbyite In₂O₃", "note": "on site 1 of In's 2 kinds (6 O at a mean 2.18 Å in the crystal); perhaps not the lowest state", "HSE06": 2.31, "DD-PBE0": 2.27, "r²SCAN": 2.43, "PBEsol": 1.76}, {"member": "Ca_Sn(0) in rutile SnO₂", "HSE06": 2.35, "DD-PBE0": 2.31, "r²SCAN": 2.59, "PBEsol": 1.68}, {"member": "Ca_Y(+1) in bixbyite Y₂O₃", "note": "on site 1 of Y's 2 kinds (6 O at a mean 2.28 Å in the crystal); perhaps not the lowest state", "HSE06": 0.94, "DD-PBE0": 0.84, "r²SCAN": 1.44, "PBEsol": 1.28}], "agreement": {"margin": 1.0, "all methods": {"on_each_member's_sign": {"agree": 4, "disagree": 2, "too_close_to_tell": 1}, "on_each_pair's_order": {"agree": 4, "disagree": 11, "too_close_to_tell": 6}}, "DD-PBE0 against HSE06": {"on_each_member's_sign": {"agree": 6, "disagree": 0, "too_close_to_tell": 1}, "on_each_pair's_order": {"agree": 16, "disagree": 1, "too_close_to_tell": 4}, "mean_difference": 1.06, "mean_absolute_difference_as_percent_of_the_mean_size": 16.8, "mean_absolute_difference_in_changes_between_members_as_percent_of_their_mean_size": 22.7}, "r²SCAN against HSE06": {"on_each_member's_sign": {"agree": 6, "disagree": 0, "too_close_to_tell": 1}, "on_each_pair's_order": {"agree": 14, "disagree": 1, "too_close_to_tell": 6}, "mean_difference": 4.21, "mean_absolute_difference_as_percent_of_the_mean_size": 52.5, "mean_absolute_difference_in_changes_between_members_as_percent_of_their_mean_size": 56.5}, "PBEsol against HSE06": {"on_each_member's_sign": {"agree": 4, "disagree": 2, "too_close_to_tell": 1}, "on_each_pair's_order": {"agree": 4, "disagree": 11, "too_close_to_tell": 6}, "mean_difference": 7.4, "mean_absolute_difference_as_percent_of_the_mean_size": 97.1, "mean_absolute_difference_in_changes_between_members_as_percent_of_their_mean_size": 107.2}}}, {"quantity": "the net spin in the space that is nearer to the guest than to any other atom, in electrons", "methods_and_checks": ["These are calculated by DFT in VASP, in HSE06, a dielectric-dependent PBE0, r²SCAN and PBEsol, all at HSE06's static structure, with no spin–orbit coupling. Even in the hybrids, a small isotropic part can be off by tens of per cent or more for that reason, as each record's tests on radicals show. Each cell has one k-point. For the same spin density a coupling goes as 1/S. Against measured couplings, HSE06's median error in size was 7% for nuclei other than transition-metal guests' own, which passed our check, and 39% for those, which missed it: d³ and d⁵ ions were too small, and the d⁷ and d⁸ ions of Co, Ni and Cu too large."], "members": [{"member": "Ca_Al(+1) in wurtzite AlN", "HSE06": 0.099, "DD-PBE0": 0.099, "r²SCAN": 0.097, "PBEsol": 0.09}, {"member": "Ca_Al(+1) in α-Al₂O₃", "HSE06": 0.028, "DD-PBE0": 0.028, "r²SCAN": 0.026, "PBEsol": 0.028}, {"member": "Ca_Ga(+1) in wurtzite GaN", "HSE06": 0.086, "DD-PBE0": 0.082, "r²SCAN": 0.069, "PBEsol": 0.056}, {"member": "Ca_Ga(+1) in β-Ga₂O₃", "note": "on site 2 of Ga's 2 kinds (6 O at a mean 2.00 Å in the crystal)", "HSE06": -0.002, "DD-PBE0": -0.002, "r²SCAN": -0.004, "PBEsol": -0.003}, {"member": "Ca_In(+1) in bixbyite In₂O₃", "note": "on site 1 of In's 2 kinds (6 O at a mean 2.18 Å in the crystal); perhaps not the lowest state", "HSE06": -0.006, "DD-PBE0": -0.006, "r²SCAN": -0.007, "PBEsol": -0.005}, {"member": "Ca_Sn(0) in rutile SnO₂", "HSE06": -0.007, "DD-PBE0": -0.007, "r²SCAN": -0.009, "PBEsol": -0.007}, {"member": "Ca_Y(+1) in bixbyite Y₂O₃", "note": "on site 1 of Y's 2 kinds (6 O at a mean 2.28 Å in the crystal); perhaps not the lowest state", "HSE06": -0.001, "DD-PBE0": -0.001, "r²SCAN": -0.004, "PBEsol": -0.003}], "agreement": {"margin": 0.02, "all methods": {"on_each_member's_sign": {"agree": 3, "disagree": 0, "too_close_to_tell": 4}, "on_each_pair's_order": {"agree": 14, "disagree": 0, "too_close_to_tell": 7}}, "DD-PBE0 against HSE06": {"on_each_member's_sign": {"agree": 3, "disagree": 0, "too_close_to_tell": 4}, "on_each_pair's_order": {"agree": 14, "disagree": 0, "too_close_to_tell": 7}, "mean_difference": -0.000571, "mean_absolute_difference_as_percent_of_the_mean_size": 1.7, "mean_absolute_difference_in_changes_between_members_as_percent_of_their_mean_size": 2.3}, "r²SCAN against HSE06": {"on_each_member's_sign": {"agree": 3, "disagree": 0, "too_close_to_tell": 4}, "on_each_pair's_order": {"agree": 14, "disagree": 0, "too_close_to_tell": 7}, "mean_difference": -0.00414, "mean_absolute_difference_as_percent_of_the_mean_size": 12.7, "mean_absolute_difference_in_changes_between_members_as_percent_of_their_mean_size": 9.4}, "PBEsol against HSE06": {"on_each_member's_sign": {"agree": 3, "disagree": 0, "too_close_to_tell": 4}, "on_each_pair's_order": {"agree": 14, "disagree": 0, "too_close_to_tell": 7}, "mean_difference": -0.00586, "mean_absolute_difference_as_percent_of_the_mean_size": 18.8, "mean_absolute_difference_in_changes_between_members_as_percent_of_their_mean_size": 21.2}}}]}